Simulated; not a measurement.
{"material": "Fm-3m Co(110) on Fddd SrN₆(011)", "family": "metals on semiconductors and insulators", "design": {"substrate": "SrN6", "film": "Co Fm-3m", "fit": 1}, "method": "One abrupt interface between two stoichiometric slabs in vacuum, at 0 K, with the film strained to the substrate. Indices are on the axes of each space group's standard setting. Each crystal was relaxed beforehand in r²SCAN+rVV10 in VASP. The learned potential PET-MAD ranked its faces and endings, and with D3 chose the arrangement, and but for magnetic metals and some other magnets set the film's thinning and inner displacements and each slab's far face, which DFT holds as they are. r²SCAN+rVV10 in our DFT code (PAW, 480 eV, dipole correction) relaxed up to 6 Å on each side of the interface, and the same atoms of each slab alone, for up to three pairs of endings. The values are those of the pair with the highest work of separation less the cost of its two cuts, which is the potential's less what the bare slabs gain in DFT. Band edges are those of the unstrained bulk crystals in HSE06, plus any spin–orbit shift from r²SCAN in VASP, lined up by the atoms' potentials in each slab's middle, and followed to the interface along any field there.", "check_against_measurements": {"summary": "The barriers were compared with published measurements on 249 pairs, whatever face was measured and with a pair's two barriers related by its measured gap, and were 0.45 eV off for electrons and 0.53 for holes (root mean square), with the largest misses on wide gaps. Their differences between two substrates under one metal beat predicting none, though for electrons only narrowly without the gaps of over 5 eV, but those between two metals on one substrate didn't: they were 0.44 eV off against 0.38, though 70% of those measured at 0.2 eV or more had the right sign. The works were compared with those of 62 pairs, mostly from liquid drops on ceramics or glass and then raised by 28% (the median by which the solid metals' calculated surface energies exceed their liquids' measured surface tensions), and were 0.76 J/m² too high on average, most of all on nitrides, SiC and diamond, and their differences were worse than predicting none (1.04 against 0.54 J/m²). The dipole is unchecked. Where two metals' barriers were calculated to differ by 0.65 eV or more, the measured difference was typically a third of that, so a ranking of metals is the calculation's, and may not hold in real contacts. The 25 electron barriers that were calculated at 0.6 eV or less, with 1.5 eV or more for holes, were 0.5 eV too low on average. About a fifth of the library was added after this comparison: most of its magnets, ordered alloys and semimetals, every crystal of over 24 atoms, and those with Pr, Nd or a noble gas. Eleven electron barriers with those metals, seven of them Cr's, were then 0.77 eV off, or 0.43 without Cr on BN, which was 2.2 eV too low. Three more were stopped unfinished.", "properties": {"electron barrier": {"bar": "missed, with an error in a change of substrate of 0.63 eV, against a bar of 0.40 and 1.31 for predicting no change", "least_change_taken_as_resolved": "0.65 eV"}, "hole barrier": {"bar": "missed, with an error in a change of substrate of 0.80 eV, against a bar of 0.40 and 1.71 for predicting no change", "least_change_taken_as_resolved": "0.8 eV"}}, "failed": {"a barrier's change between two metals on one substrate": "an error of 0.44 eV, against a bar of 0.40 and 0.38 for predicting no change", "work of separation": "an error in a change of 1.04 J/m², against a bar of 0.45 and 0.54 for predicting no change"}}, "known_limit": "Against measurements of liquid metals on crystals with a gap, this method's works of separation did worse than predicting no change. They are those of ideal, clean faces, and can be many times the measured ones, above all on diamond, SiC and nitrides. Our DFT code often warns that a k-mesh, which is shifted off Γ, lacks the crystal's symmetry. For 107 bulk crystals with that warning, the HSE06 gaps were within 0.1 eV of VASP's. Its effect on the slabs is untested.", "warnings": ["Nothing tests how far the two crystals would react in time, or whether this interface could be grown. Other faces, endings or oxygen contents can give very different values."], "caution": "Some of these results are doubtful; see the notes after them.", "substrate": {"formula": "SrN6", "space_group": "Fddd", "lattice_lengths_A": [6.105, 11.567, 11.611], "face": "(011)", "cells_in_the_ending": 1, "outer_planes_before_relaxing": "N₂, N₂ at 0.5 Å, N₂ at 1.1 Å, Sr₂ at 1.6 Å", "on_the_relaxed_bare_face": "each element's outermost atom lies at a depth of 0.0 Å for N and 1.5 Å for Sr", "hse06_gap_eV": 4.91, "r2scan_rvv10_gap_without_spin_orbit_coupling_eV": 4.04, "spin_orbit_coupling_included": true, "bare_ionisation_energy_eV": 7.14, "bare_electron_affinity_eV": 2.22}, "film": {"formula": "Co", "space_group": "Fm-3m", "lattice_lengths_A": [3.502, 3.502, 3.502], "face": "(110)", "cells_in_the_ending": 1, "outer_planes_before_relaxing": "Co, Co at 1.2 Å, Co at 2.5 Å", "note": "The lattice lengths are the unstrained crystal's, and the bare levels the strained film's.", "bare_work_function_eV": 4.64}, "fit": "6 cells of Co(110) on 1 of SrN₆(011), with [1-1-1] along [100], in 50.0 Å² and 130 atoms; the film is strained by +0.6% and −4.5% in the plane and +2.1% along its normal", "values": {"electron_barrier_eV": 2.62, "hole_barrier_eV": 2.29, "work_of_separation_J_per_m2": 1.06, "shortest_distance_across_A": 1.83, "interface_dipole_eV": -0.21}, "standard_errors": {}, "definitions": {"electron_barrier_eV": "The substrate's conduction edge less the Fermi level.", "hole_barrier_eV": "The Fermi level less the substrate's valence edge.", "work_of_separation_J_per_m2": "The energy to part the interface into two relaxed slabs, with the film still strained.", "shortest_distance_across_A": "The shortest distance between an atom of the substrate and one of the film.", "interface_dipole_eV": "How far joining raises the film's levels against the substrate's, from where a common vacuum level puts them."}, "search": ["the learned potential PET-MAD, with D3's dispersion, relaxed 32 placings, and has a work of separation of 1.42 J/m² for this one", "SrN₆ ends, before relaxing and in one cell of its face, in N₂, N₂ at 0.5 Å, N₂ at 1.1 Å, Sr₂ at 1.6 Å", "the potential has no spin, and was given Ni in place of Co", "in the search, ferromagnetic Co kept its bulk's structure throughout"], "other_endings": [], "bonding": "shortest distance across 1.83 Å (Co–N, the film's atom first); contacts within 1.17 times their covalent radii and 0.7 Å of both atoms' shortest: Co–N 12.0 per nm² at 1.83–1.98 Å", "structure": {"cell_A": [[6.105, 0.0, 0.0], [0.0, 8.195, 0.0], [0.0, 0.0, 46.08]], "symbols": "N N N N N N Sr Sr N N N N N N N N N N N N Sr Sr N N N N N N N N N N N N Sr Sr N N N N N N N N N N N N Sr Sr N N N N N N N N N N N N Sr Sr N N N N N N Co Co Co Co Co Co Co Co Co Co Co Co Co Co Co Co Co Co Co Co Co Co Co Co Co Co Co Co Co Co Co Co Co Co Co Co Co Co Co Co Co Co Co Co Co Co Co Co Co Co Co Co Co Co Co Co Co Co Co Co", "substrate_atoms": 70, "positions_from_the_learned_potential_A": [[0.57, 3.42, 6.93], [0.95, 7.52, 6.95], [1.55, 2.92, 7.29], [6.08, 7.01, 7.3], [2.57, 2.42, 7.65], [5.06, 6.51, 7.66], [4.59, 3.97, 8.42], [3.03, 8.06, 8.42], [5.19, 1.39, 8.91], [2.43, 5.48, 8.91], [6.1, 0.88, 9.44], [1.53, 4.98, 9.44], [0.91, 0.36, 9.96], [0.62, 4.45, 9.96], [3.69, 7.64, 10.97], [3.94, 3.55, 10.97], [4.58, 7.1, 11.5], [3.05, 3.01, 11.5], [5.47, 6.59, 12.06], [2.16, 2.49, 12.06], [1.53, 8.15, 12.52], [6.1, 4.05, 12.52], [2.16, 5.61, 12.99], [5.47, 1.51, 12.99], [3.05, 5.08, 13.55], [4.58, 0.98, 13.55], [3.94, 4.52, 14.08], [3.69, 0.42, 14.08], [0.64, 3.6, 15.06], [0.89, 7.69, 15.06], [1.53, 3.04, 15.6], [6.1, 7.14, 15.6], [2.41, 2.51, 16.15], [5.22, 6.6, 16.15], [4.58, 4.07, 16.62], [3.05, 8.16, 16.62], [5.22, 1.53, 17.09], [2.41, 5.63, 17.09], [6.1, 1.0, 17.64], [1.53, 5.09, 17.64], [0.89, 0.44, 18.18], [0.64, 4.54, 18.18], [3.69, 7.71, 19.16], [3.94, 3.61, 19.16], [4.58, 7.15, 19.69], [3.05, 3.05, 19.69], [5.47, 6.62, 20.25], [2.16, 2.52, 20.25], [1.53, 8.18, 20.72], [6.1, 4.08, 20.72], [2.13, 5.63, 21.31], [5.46, 1.53, 21.08], [3.04, 5.09, 21.82], [4.57, 1.07, 21.68], [3.94, 4.52, 22.3], [3.67, 0.57, 22.25], [0.54, 3.42, 23.34], [0.91, 7.92, 23.31], [1.52, 3.03, 23.86], [6.08, 7.32, 23.68], [2.49, 2.66, 24.4], [5.14, 6.74, 24.05], [4.67, 4.31, 24.86], [3.05, 0.1, 24.73], [4.67, 2.05, 26.51], [2.93, 6.03, 26.0], [5.19, 0.95, 25.99], [1.82, 5.59, 25.53], [6.09, 0.21, 26.55], [0.9, 4.93, 26.05], [1.27, 2.45, 39.15], [5.34, 3.14, 37.88], [1.27, 2.45, 36.62], [5.34, 3.14, 35.35], [1.27, 2.45, 34.09], [5.34, 3.14, 32.82], [1.27, 2.45, 31.56], [5.34, 3.14, 30.3], [1.27, 2.45, 29.03], [5.34, 3.14, 27.77], [1.27, 6.55, 39.15], [5.34, 7.23, 37.88], [1.27, 6.55, 36.62], [5.34, 7.23, 35.35], [1.27, 6.55, 34.09], [5.34, 7.23, 32.82], [1.27, 6.55, 31.56], [5.34, 7.23, 30.3], [1.27, 6.55, 29.03], [5.34, 7.23, 27.77], [3.3, 3.82, 39.15], [1.27, 4.5, 37.88], [3.3, 3.82, 36.62], [1.27, 4.5, 35.35], [3.3, 3.82, 34.09], [1.27, 4.5, 32.82], [3.3, 3.82, 31.56], [1.27, 4.5, 30.3], [3.3, 3.82, 29.03], [1.27, 4.5, 27.77], [3.3, 7.92, 39.15], [1.27, 0.41, 37.88], [3.3, 7.92, 36.62], [1.27, 0.41, 35.35], [3.3, 7.92, 34.09], [1.27, 0.41, 32.82], [3.3, 7.92, 31.56], [1.27, 0.41, 30.3], [3.3, 7.92, 29.03], [1.27, 0.41, 27.77], [5.34, 5.19, 39.15], [3.3, 5.87, 37.88], [5.34, 5.19, 36.62], [3.3, 5.87, 35.35], [5.34, 5.19, 34.09], [3.3, 5.87, 32.82], [5.34, 5.19, 31.56], [3.3, 5.87, 30.3], [5.34, 5.19, 29.03], [3.3, 5.87, 27.77], [5.34, 1.09, 39.15], [3.3, 1.77, 37.88], [5.34, 1.09, 36.62], [3.3, 1.77, 35.35], [5.34, 1.09, 34.09], [3.3, 1.77, 32.82], [5.34, 1.09, 31.56], [3.3, 1.77, 30.3], [5.34, 1.09, 29.03], [3.3, 1.77, 27.77]], "relaxed_positions_A": [[0.57, 3.42, 6.93], [0.95, 7.52, 6.95], [1.55, 2.92, 7.29], [6.08, 7.01, 7.3], [2.57, 2.42, 7.65], [5.06, 6.51, 7.66], [4.59, 3.97, 8.42], [3.03, 8.06, 8.42], [5.19, 1.39, 8.91], [2.43, 5.48, 8.91], [6.1, 0.88, 9.44], [1.53, 4.98, 9.44], [0.91, 0.36, 9.96], [0.62, 4.45, 9.96], [3.69, 7.64, 10.97], [3.94, 3.55, 10.97], [4.58, 7.1, 11.5], [3.05, 3.01, 11.5], [5.47, 6.59, 12.06], [2.16, 2.49, 12.06], [1.53, 8.15, 12.52], [6.1, 4.05, 12.52], [2.16, 5.61, 12.99], [5.47, 1.51, 12.99], [3.05, 5.08, 13.55], [4.58, 0.98, 13.55], [3.94, 4.52, 14.08], [3.69, 0.42, 14.08], [0.64, 3.6, 15.06], [0.89, 7.69, 15.06], [1.53, 3.04, 15.6], [6.1, 7.14, 15.6], [2.41, 2.51, 16.15], [5.22, 6.6, 16.15], [4.58, 4.07, 16.62], [3.05, 8.16, 16.62], [5.22, 1.53, 17.09], [2.41, 5.63, 17.09], [6.1, 1.0, 17.64], [1.53, 5.09, 17.64], [0.89, 0.44, 18.18], [0.64, 4.54, 18.18], [3.69, 7.71, 19.16], [3.94, 3.61, 19.16], [4.58, 7.15, 19.69], [3.05, 3.05, 19.69], [5.47, 6.62, 20.25], [2.16, 2.52, 20.25], [1.53, 8.18, 20.72], [6.1, 4.08, 20.72], [2.14, 5.65, 21.27], [5.44, 1.53, 21.06], [3.03, 5.09, 21.78], [4.56, 1.07, 21.67], [3.93, 4.5, 22.26], [3.67, 0.58, 22.26], [0.56, 3.39, 23.26], [0.88, 7.89, 23.27], [1.51, 2.99, 23.8], [6.05, 7.28, 23.63], [2.46, 2.6, 24.37], [5.11, 6.7, 24.0], [4.64, 4.24, 24.81], [3.02, 0.02, 24.75], [4.73, 2.07, 26.5], [2.89, 5.88, 25.97], [5.19, 0.93, 25.99], [1.77, 5.51, 25.43], [6.18, 0.26, 26.49], [0.81, 4.93, 25.96], [1.28, 2.47, 39.14], [5.35, 3.15, 37.88], [1.28, 2.47, 36.61], [5.35, 3.15, 35.35], [1.28, 2.47, 34.09], [5.34, 3.15, 32.83], [1.28, 2.46, 31.55], [5.33, 3.17, 30.34], [1.31, 2.47, 29.03], [5.39, 3.07, 27.93], [1.28, 6.56, 39.14], [5.35, 7.25, 37.88], [1.28, 6.56, 36.61], [5.35, 7.25, 35.35], [1.28, 6.56, 34.09], [5.35, 7.25, 32.83], [1.29, 6.56, 31.57], [5.37, 7.22, 30.31], [1.34, 6.54, 29.03], [5.36, 7.24, 27.83], [3.31, 3.83, 39.14], [1.28, 4.51, 37.88], [3.31, 3.83, 36.61], [1.28, 4.51, 35.35], [3.31, 3.83, 34.09], [1.27, 4.51, 32.83], [3.3, 3.84, 31.55], [1.25, 4.52, 30.33], [3.25, 3.91, 28.99], [1.14, 4.52, 27.78], [3.31, 7.93, 39.14], [1.28, 0.42, 37.88], [3.31, 7.93, 36.61], [1.28, 0.42, 35.35], [3.31, 7.93, 34.09], [1.28, 0.42, 32.83], [3.33, 7.94, 31.55], [1.3, 0.4, 30.32], [3.35, 7.95, 29.03], [1.27, 0.49, 27.85], [5.35, 5.2, 39.14], [3.31, 5.88, 37.88], [5.35, 5.2, 36.61], [3.31, 5.88, 35.35], [5.35, 5.2, 34.09], [3.31, 5.88, 32.83], [5.34, 5.2, 31.57], [3.32, 5.9, 30.32], [5.33, 5.2, 29.02], [3.34, 5.93, 27.75], [5.35, 1.1, 39.14], [3.31, 1.78, 37.88], [5.35, 1.1, 36.61], [3.31, 1.78, 35.35], [5.35, 1.1, 34.09], [3.31, 1.79, 32.82], [5.36, 1.1, 31.58], [3.32, 1.81, 30.28], [5.39, 1.09, 29.17], [3.3, 1.76, 27.81]], "largest_force_eV_per_A": 0.052}, "notes_on_the_results": {"warnings": ["The joined cell has rearranged, moving an atom of N in SrN₆ by 1.4 Å, and another search could end elsewhere."]}, "run_times": ["structure search with the learned potential PET-MAD and D3 (130 atoms): 398 s on 16 vCPUs (AMD EPYC).", "r²SCAN+rVV10 potentials and edges of a bulk crystal in our DFT code (14 atoms): 7 s on 16 vCPUs (AMD EPYC).", "HSE06 band edges of a bulk crystal in our DFT code (14 atoms): 13 s on 16 vCPUs (AMD EPYC).", "r²SCAN+rVV10 relaxation of a slab in our DFT code, 3 runs (60 to 130 atoms): 133 to 3,981 s each on 16 vCPUs (AMD EPYC, Intel Xeon).", "r²SCAN+rVV10 single point of a slab in our DFT code (130 atoms): 1,068 s on 60 vCPUs (Intel Xeon).", "r²SCAN+rVV10 single point of a slab in our DFT code, 2 runs (60 to 70 atoms): 136 to 164 s each on 16 vCPUs (Intel Xeon)."]}